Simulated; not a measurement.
{"formula": "Ba3Y2MoO9", "space_group": "C2/c", "property": "infrared spectrum", "method": {"name": "r²SCAN, from the harmonic vibrations at Γ and the Born charges", "program": "dft", "known_error": "In our tests of r²SCAN on 200 measured infrared and Raman lines of 41 crystals, half of the frequencies were within 1.6% and nine in ten within 7%, soft ones worst, but no intensity was compared with a measurement."}, "notes": ["By symmetry, the optical modes are 20Ag + 22Bg, seen in Raman spectra alone; and 22Au + 23Bu, seen in infrared spectra alone.", "Only a few kinds of bond are examined in naming a mode's motion, so it may also stretch others.", "The lines are at their harmonic, transverse frequencies. Stability away from Γ wasn't calculated. Intensities are areas, averaged over directions and for a mole of the formula as it's written. A relative one has the largest as 100, and is null where symmetry forbids the line. Brackets give the direction of the field that is absorbed. Only the main shares of the kinetic energy are given.", "The remaining notes are on the crystal's structure and ground state.", "The gap in r²SCAN is typically 20 to 30% too narrow, by our tests."], "caution": "Some of these results are doubtful; see the notes after them.", "values": {"infrared_active_lines": 45, "strongest_line_cm-1": 523, "its_intensity_km_per_mol": 2272, "total_intensity_km_per_mol": 18300, "highest_polar_longitudinal_frequency_cm-1": 737, "lines": [{"frequency_cm-1": 20, "symmetry": "Bg", "relative_intensity": null, "raman_active": true, "kinetic_energy": "O 88%"}, {"frequency_cm-1": 48, "symmetry": "Ag", "relative_intensity": null, "raman_active": true, "kinetic_energy": "O 83%, Ba 16%"}, {"frequency_cm-1": 58, "symmetry": "Ag", "relative_intensity": null, "raman_active": true, "kinetic_energy": "Ba 75%, Y 15%"}, {"frequency_cm-1": 58, "symmetry": "Au (∥ b)", "relative_intensity": 2, "raman_active": false, "kinetic_energy": "Ba 66%, O 20%"}, {"frequency_cm-1": 59, "symmetry": "Bu (⊥ b)", "relative_intensity": 0, "raman_active": false, "kinetic_energy": "Ba 76%"}, {"frequency_cm-1": 60, "symmetry": "Bg", "relative_intensity": null, "raman_active": true, "kinetic_energy": "Ba 69%, Y 20%"}, {"frequency_cm-1": 72, "symmetry": "Au (∥ b)", "relative_intensity": 1, "raman_active": false, "kinetic_energy": "Ba 90%"}, {"frequency_cm-1": 74, "symmetry": "Ag", "relative_intensity": null, "raman_active": true, "kinetic_energy": "Ba 86%"}, {"frequency_cm-1": 74, "symmetry": "Bu (⊥ b)", "relative_intensity": 6, "raman_active": false, "kinetic_energy": "Ba 82%"}, {"frequency_cm-1": 81, "symmetry": "Bu (⊥ b)", "relative_intensity": 21, "raman_active": false, "kinetic_energy": "Ba 68%, O 25%"}, {"frequency_cm-1": 83, "symmetry": "Bg", "relative_intensity": null, "raman_active": true, "kinetic_energy": "Ba 90%"}, {"frequency_cm-1": 83, "symmetry": "Au (∥ b)", "relative_intensity": 2, "raman_active": false, "kinetic_energy": "Ba 80%, O 19%"}, {"frequency_cm-1": 85, "symmetry": "Ag", "relative_intensity": null, "raman_active": true, "kinetic_energy": "Ba 84%"}, {"frequency_cm-1": 89, "symmetry": "Bg", "relative_intensity": null, "raman_active": true, "kinetic_energy": "Ba 80%, O 19%"}, {"frequency_cm-1": 102, "symmetry": "Au (∥ b)", "relative_intensity": 39, "raman_active": false, "kinetic_energy": "Ba 49%, O 37%"}, {"frequency_cm-1": 104, "symmetry": "Ag", "relative_intensity": null, "raman_active": true, "kinetic_energy": "Ba 78%, O 22%"}, {"frequency_cm-1": 104, "symmetry": "Bg", "relative_intensity": null, "raman_active": true, "kinetic_energy": "Ba 76%, O 22%"}, {"frequency_cm-1": 106, "symmetry": "Bu (⊥ b)", "relative_intensity": 19, "raman_active": false, "kinetic_energy": "Ba 60%, O 27%"}, {"frequency_cm-1": 109, "symmetry": "Bg", "relative_intensity": null, "raman_active": true, "kinetic_energy": "Ba 90%"}, {"frequency_cm-1": 115, "symmetry": "Ag", "relative_intensity": null, "raman_active": true, "kinetic_energy": "O 82%"}, {"frequency_cm-1": 116, "symmetry": "Bg", "relative_intensity": null, "raman_active": true, "kinetic_energy": "O 67%, Ba 30%"}, {"frequency_cm-1": 117, "symmetry": "Bu (⊥ b)", "relative_intensity": 12, "raman_active": false, "kinetic_energy": "O 51%, Ba 28%, Mo 19%"}, {"frequency_cm-1": 121, "symmetry": "Bu (⊥ b)", "relative_intensity": 0, "raman_active": false, "kinetic_energy": "O 47%, Ba 25%, Mo 24%"}, {"frequency_cm-1": 124, "symmetry": "Au (∥ b)", "relative_intensity": 0, "raman_active": false, "kinetic_energy": "O 54%, Mo 24%, Ba 21%"}, {"frequency_cm-1": 125, "symmetry": "Au (∥ b)", "relative_intensity": 0, "raman_active": false, "kinetic_energy": "O 64%, Ba 19%"}, {"frequency_cm-1": 128, "symmetry": "Bu (⊥ b)", "relative_intensity": 25, "raman_active": false, "kinetic_energy": "O 46%, Ba 41%"}, {"frequency_cm-1": 129, "symmetry": "Bg", "relative_intensity": null, "raman_active": true, "kinetic_energy": "O 50%, Ba 28%, Y 22%"}, {"frequency_cm-1": 134, "symmetry": "Ag", "relative_intensity": null, "raman_active": true, "kinetic_energy": "O 52%, Y 30%, Ba 18%"}, {"frequency_cm-1": 148, "symmetry": "Au (∥ b)", "relative_intensity": 0, "raman_active": false, "kinetic_energy": "Mo 41%, O 38%, Y 18%"}, {"frequency_cm-1": 150, "symmetry": "Bg", "relative_intensity": null, "raman_active": true, "kinetic_energy": "O 45%, Y 44%"}, {"frequency_cm-1": 158, "symmetry": "Ag", "relative_intensity": null, "raman_active": true, "kinetic_energy": "O 99%"}, {"frequency_cm-1": 169, "symmetry": "Bg", "relative_intensity": null, "raman_active": true, "kinetic_energy": "O 65%, Y 33%"}, {"frequency_cm-1": 174, "symmetry": "Au (∥ b)", "relative_intensity": 34, "raman_active": false, "kinetic_energy": "Y 52%, O 37%"}, {"frequency_cm-1": 175, "symmetry": "Bu (⊥ b)", "relative_intensity": 47, "raman_active": false, "kinetic_energy": "Y 54%, O 39%"}, {"frequency_cm-1": 181, "symmetry": "Ag", "relative_intensity": null, "raman_active": true, "kinetic_energy": "O 66%, Y 25%"}, {"frequency_cm-1": 185, "symmetry": "Bg", "relative_intensity": null, "raman_active": true, "kinetic_energy": "Y 55%, O 39%"}, {"frequency_cm-1": 188, "symmetry": "Au (∥ b)", "relative_intensity": 23, "raman_active": false, "kinetic_energy": "O 69%, Y 17%"}, {"frequency_cm-1": 193, "symmetry": "Bu (⊥ b)", "relative_intensity": 45, "raman_active": false, "kinetic_energy": "Y 55%, O 37%"}, {"frequency_cm-1": 201, "symmetry": "Ag", "relative_intensity": null, "raman_active": true, "kinetic_energy": "O 54%, Y 35%"}, {"frequency_cm-1": 204, "symmetry": "Bu (⊥ b)", "relative_intensity": 15, "raman_active": false, "kinetic_energy": "O 72%, Y 26%"}, {"frequency_cm-1": 210, "symmetry": "Au (∥ b)", "relative_intensity": 4, "raman_active": false, "kinetic_energy": "O 84%"}, {"frequency_cm-1": 217, "symmetry": "Bu (⊥ b)", "relative_intensity": 6, "raman_active": false, "kinetic_energy": "O 74%, Y 22%"}, {"frequency_cm-1": 219, "symmetry": "Bu (⊥ b)", "relative_intensity": 3, "raman_active": false, "kinetic_energy": "O 94%"}, {"frequency_cm-1": 220, "symmetry": "Au (∥ b)", "relative_intensity": 2, "raman_active": false, "kinetic_energy": "O 78%, Y 17%"}, {"frequency_cm-1": 225, "symmetry": "Au (∥ b)", "relative_intensity": 0, "raman_active": false, "kinetic_energy": "O 93%"}, {"frequency_cm-1": 229, "symmetry": "Bg", "relative_intensity": null, "raman_active": true, "kinetic_energy": "Y 85%"}, {"frequency_cm-1": 234, "symmetry": "Bu (⊥ b)", "relative_intensity": 2, "raman_active": false, "kinetic_energy": "O 53%, Y 40%"}, {"frequency_cm-1": 241, "symmetry": "Ag", "relative_intensity": null, "raman_active": true, "kinetic_energy": "Y 84%"}, {"frequency_cm-1": 246, "symmetry": "Au (∥ b)", "relative_intensity": 6, "raman_active": false, "kinetic_energy": "O 50%, Y 46%"}, {"frequency_cm-1": 256, "symmetry": "Ag", "relative_intensity": null, "raman_active": true, "kinetic_energy": "Y 71%, O 26%"}, {"frequency_cm-1": 263, "symmetry": "Bu (⊥ b)", "relative_intensity": 69, "raman_active": false, "kinetic_energy": "O 56%, Mo 39%"}, {"frequency_cm-1": 270, "symmetry": "Au (∥ b)", "relative_intensity": 1, "raman_active": false, "kinetic_energy": "Y 52%, O 34%"}, {"frequency_cm-1": 280, "symmetry": "Ag", "relative_intensity": null, "raman_active": true, "kinetic_energy": "O 82%, Y 17%"}, {"frequency_cm-1": 286, "symmetry": "Au (∥ b)", "relative_intensity": 24, "raman_active": false, "kinetic_energy": "O 59%, Y 22%, Mo 18%"}, {"frequency_cm-1": 288, "symmetry": "Bu (⊥ b)", "relative_intensity": 43, "raman_active": false, "kinetic_energy": "O 67%, Mo 31%"}, {"frequency_cm-1": 293, "symmetry": "Bg", "relative_intensity": null, "raman_active": true, "kinetic_energy": "O 90%"}, {"frequency_cm-1": 328, "symmetry": "Bu (⊥ b)", "relative_intensity": 11, "raman_active": false, "kinetic_energy": "Mo 56%, O 36%"}, {"frequency_cm-1": 328, "symmetry": "Au (∥ b)", "relative_intensity": 0, "raman_active": false, "kinetic_energy": "Mo 54%, O 36%"}, {"frequency_cm-1": 338, "symmetry": "Au (∥ b)", "relative_intensity": 24, "raman_active": false, "kinetic_energy": "O 50%, Mo 45%"}, {"frequency_cm-1": 345, "symmetry": "Bu (⊥ b)", "relative_intensity": 7, "raman_active": false, "kinetic_energy": "O 60%, Mo 33%"}, {"frequency_cm-1": 370, "symmetry": "Bg", "relative_intensity": null, "raman_active": true, "kinetic_energy": "O 93%"}, {"frequency_cm-1": 390, "symmetry": "Bu (⊥ b)", "relative_intensity": 0, "raman_active": false, "kinetic_energy": "O 79%, Mo 17%"}, {"frequency_cm-1": 397, "symmetry": "Bg", "relative_intensity": null, "raman_active": true, "kinetic_energy": "O 100%"}, {"frequency_cm-1": 398, "symmetry": "Ag", "relative_intensity": null, "raman_active": true, "kinetic_energy": "O 100%"}, {"frequency_cm-1": 401, "symmetry": "Ag", "relative_intensity": null, "raman_active": true, "kinetic_energy": "O 100%"}, {"frequency_cm-1": 402, "symmetry": "Au (∥ b)", "relative_intensity": 0, "raman_active": false, "kinetic_energy": "O 82%, Mo 17%"}, {"frequency_cm-1": 403, "symmetry": "Bg", "relative_intensity": null, "raman_active": true, "kinetic_energy": "O 100%"}, {"frequency_cm-1": 415, "symmetry": "Bg", "relative_intensity": null, "raman_active": true, "kinetic_energy": "O 96%"}, {"frequency_cm-1": 416, "symmetry": "Ag", "relative_intensity": null, "raman_active": true, "kinetic_energy": "O 98%"}, {"frequency_cm-1": 514, "symmetry": "Ag", "relative_intensity": null, "raman_active": true, "kinetic_energy": "O 99%", "motion": "stretches Mo–O"}, {"frequency_cm-1": 516, "symmetry": "Au (∥ b)", "relative_intensity": 85, "raman_active": false, "kinetic_energy": "O 97%", "motion": "stretches Mo–O"}, {"frequency_cm-1": 516, "symmetry": "Bu (⊥ b)", "relative_intensity": 98, "raman_active": false, "kinetic_energy": "O 96%", "motion": "stretches Mo–O"}, {"frequency_cm-1": 517, "symmetry": "Bg", "relative_intensity": null, "raman_active": true, "kinetic_energy": "O 100%", "motion": "stretches Mo–O"}, {"frequency_cm-1": 523, "symmetry": "Bu (⊥ b)", "relative_intensity": 100, "raman_active": false, "kinetic_energy": "O 96%", "motion": "stretches Mo–O"}, {"frequency_cm-1": 523, "symmetry": "Bg", "relative_intensity": null, "raman_active": true, "kinetic_energy": "O 99%", "motion": "stretches Mo–O"}, {"frequency_cm-1": 525, "symmetry": "Ag", "relative_intensity": null, "raman_active": true, "kinetic_energy": "O 100%", "motion": "stretches Mo–O"}, {"frequency_cm-1": 526, "symmetry": "Bu (⊥ b)", "relative_intensity": 5, "raman_active": false, "kinetic_energy": "O 95%", "motion": "stretches Mo–O"}, {"frequency_cm-1": 529, "symmetry": "Au (∥ b)", "relative_intensity": 17, "raman_active": false, "kinetic_energy": "O 96%", "motion": "stretches Mo–O"}, {"frequency_cm-1": 538, "symmetry": "Ag", "relative_intensity": null, "raman_active": true, "kinetic_energy": "O 97%"}, {"frequency_cm-1": 541, "symmetry": "Au (∥ b)", "relative_intensity": 0, "raman_active": false, "kinetic_energy": "O 95%"}, {"frequency_cm-1": 544, "symmetry": "Bg", "relative_intensity": null, "raman_active": true, "kinetic_energy": "O 96%"}, {"frequency_cm-1": 548, "symmetry": "Bu (⊥ b)", "relative_intensity": 1, "raman_active": false, "kinetic_energy": "O 95%"}, {"frequency_cm-1": 700, "symmetry": "Au (∥ b)", "relative_intensity": 0, "raman_active": false, "kinetic_energy": "O 86%", "motion": "stretches Mo–O"}, {"frequency_cm-1": 714, "symmetry": "Bg", "relative_intensity": null, "raman_active": true, "kinetic_energy": "O 93%"}, {"frequency_cm-1": 737, "symmetry": "Bu (⊥ b)", "relative_intensity": 0, "raman_active": false, "kinetic_energy": "O 95%"}, {"frequency_cm-1": 778, "symmetry": "Ag", "relative_intensity": null, "raman_active": true, "kinetic_energy": "O 100%", "motion": "stretches Mo–O"}, {"frequency_cm-1": 782, "symmetry": "Bg", "relative_intensity": null, "raman_active": true, "kinetic_energy": "O 100%", "motion": "stretches Mo–O"}]}, "structure": {"cell": {"a": 10.475, "b": 5.981, "c": 14.75, "beta": 90.59}, "sites": [["Ba", "4e", 0, 0.0021, 0.25], ["Ba", "8f", 0.1657, 0.4988, 0.4132], ["Y", "8f", 0.1677, 0.4979, 0.6669], ["Mo", "4a", 0, 0, 0], ["O", "4e", 0, 0.4862, 0.25], ["O", "8f", 0.065, 0.2598, 0.5623], ["O", "8f", 0.0895, 0.1951, 0.0837], ["O", "8f", 0.1494, 0.0023, 0.4239], ["O", "8f", 0.23, 0.1955, 0.7338]], "relaxed_in": "r²SCAN", "starting_structure": "a guess, made by putting other elements into another crystal's structure, and relaxing or resizing it with learned potentials"}, "ground_state": {"method": "r²SCAN", "program": "dft", "energy_above_hull_meV_per_atom": 0, "magnetic_order": "none"}, "notes_on_the_results": {"notes": ["The second strongest line, at 516 cm⁻¹, is 98% as strong as the strongest, so a small error could make them change places.", "The Born charges, as means over directions and each element's atoms, are 2.72 for Ba, 4.50 for Y, 7.51 for Mo and −2.74 for O. A line's dipole needn't follow from the mean Born charges, since their principal values run from −4.73 to −1.71 for O.", "The lowest vibration at Γ, at 20 cm⁻¹, is too near zero to tell whether the crystal would distort."]}, "run_times": {"this_property": ["r²SCAN DFPT Γ-point phonons, permittivity and Born charges with their ground state (30 atoms, 30 k-points, further k-points of its own for the field's response): 97 s on 16 vCPUs (AMD EPYC)."]}}